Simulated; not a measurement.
{"material": "Cmc2₁ Cs₂Se₃(110) on I-42d CaGeN₂(100)", "family": "junctions of semiconductors and insulators", "design": {"substrate": "CaGeN2", "film": "Cs2Se3", "fit": 1}, "method": "One abrupt interface between two stoichiometric slabs in vacuum, at 0 K, with the film strained to the substrate. Indices are on the axes of each space group's standard setting. Each crystal was relaxed beforehand in r²SCAN+rVV10 in VASP. The learned potential PET-MAD ranked its faces and endings, and with D3 chose the arrangement, and but for magnetic metals and some other magnets set the film's thinning and inner displacements and each slab's far face, which DFT holds as they are. r²SCAN+rVV10 in our DFT code (PAW, 480 eV, dipole correction) relaxed up to 6 Å on each side of the interface, and the same atoms of each slab alone, for up to three pairs of endings. The values are those of the pair with the highest work of separation less the cost of its two cuts, which is the potential's less what the bare slabs gain in DFT. Band edges are those of the unstrained bulk crystals in HSE06, plus any spin–orbit shift from r²SCAN in VASP, lined up by the atoms' potentials in each slab's middle, and followed to the interface along any field there.", "check_against_measurements": {"summary": "The valence offsets were compared with published measurements on 103 pairs, whatever face was measured, and the conduction offsets on 40, many of them derived from measured gaps. They were 0.91 and 0.93 eV off (root mean square). Half of the valence offsets were within 0.38 eV, but 19 missed by over 1 eV, and the worst by 3.9 eV. Sorted afterwards, those with a face that is said to be made neutral by a partly filled plane, or with a warning of a field, did no better than predicting no change, and those with a gap of over 6 eV were about 1.2 eV off. The work and the dipole are unchecked. About a fifth of the library was added after this comparison: most of its magnets, ordered alloys and semimetals, every crystal of over 24 atoms, and those with Pr, Nd or a noble gas.", "properties": {"valence offset": {"bar": "missed, with a mean error in a change of 0.92 eV, against a bar of 0.35 and 1.76 for predicting no change", "least_change_taken_as_resolved": "0.95 eV"}, "conduction offset": {"bar": "missed, with a mean error in a change of 0.70 eV, against a bar of 0.35 and 1.42 for predicting no change", "least_change_taken_as_resolved": "0.95 eV"}}}, "warnings": ["Nothing tests how far the two crystals would react in time, or whether this interface could be grown. Other faces, endings or oxygen contents can give very different values."], "caution": "Some of these results are doubtful; see the notes after them.", "substrate": {"formula": "CaGeN2", "space_group": "I-42d", "lattice_lengths_A": [5.435, 5.435, 7.067], "face": "(100)", "cells_in_the_ending": 1, "outer_planes_before_relaxing": "N, N at 0.4 Å, Ca₂Ge₂ at 1.4 Å, N at 2.3 Å (the cut goes through a plane of N₂, and leaves it partly filled, with N)", "on_the_relaxed_bare_face": "each element's outermost atom lies at a depth of 0.0 Å for Ca, 0.7 Å for N and 1.6 Å for Ge", "hse06_gap_eV": 4.01, "r2scan_rvv10_gap_without_spin_orbit_coupling_eV": 3.28, "spin_orbit_coupling_included": true, "bare_ionisation_energy_eV": 5.25, "bare_electron_affinity_eV": 1.24}, "film": {"formula": "Cs2Se3", "space_group": "Cmc2_1", "lattice_lengths_A": [7.955, 11.486, 8.168], "face": "(110)", "cells_in_the_ending": 1, "outer_planes_before_relaxing": "CsSe, Se at 1.4 Å, CsSe at 2.2 Å", "on_the_relaxed_bare_face": "each element's outermost atom lies at a depth of 0.0 Å for Se and 0.1 Å for Cs", "note": "The lattice lengths are the unstrained crystal's, and the bare levels the strained film's.", "hse06_gap_eV": 1.64, "r2scan_rvv10_gap_without_spin_orbit_coupling_eV": 1.02, "spin_orbit_coupling_included": true, "bare_ionisation_energy_eV": 4.18, "bare_electron_affinity_eV": 2.54}, "fit": "2 cells of Cs₂Se₃(110) on 3 of CaGeN₂(100), with [1-10] along [001], in 115.2 Å² and 248 atoms; the film is strained by +1.2% and −0.2% in the plane and −0.3% along its normal", "values": {"valence_offset_eV": 0.19, "conduction_offset_eV": -2.18, "work_of_separation_J_per_m2": 0.68, "shortest_distance_across_A": 1.84, "interface_dipole_eV": -0.88, "alignment": "straddling (type I), with the lower conduction edge in Cs₂Se₃ and the higher valence edge in Cs₂Se₃"}, "standard_errors": {"valence_offset_eV": 0.05, "conduction_offset_eV": 0.05, "interface_dipole_eV": 0.05}, "definitions": {"valence_offset_eV": "The film's valence edge less the substrate's.", "conduction_offset_eV": "The film's conduction edge less the substrate's.", "work_of_separation_J_per_m2": "The energy to part the interface into two relaxed slabs, with the film still strained.", "shortest_distance_across_A": "The shortest distance between an atom of the substrate and one of the film.", "interface_dipole_eV": "How far joining raises the film's levels against the substrate's, from where a common vacuum level puts them.", "standard_errors": "Rough allowances for tied endings, a field in a slab, charge in r²SCAN's bands or a semimetal's gap on the k-mesh. They aren't statistical, and leave out the method's own error."}, "search": ["the learned potential PET-MAD, with D3's dispersion, relaxed 64 placings of 2 pairs of endings, and has a work of separation of 0.80 J/m² for this one", "CaGeN₂ ends, before relaxing and in one cell of its face, in N, N at 0.4 Å, Ca₂Ge₂ at 1.4 Å, N at 2.3 Å (the cut goes through a plane of N₂, and leaves it partly filled, with N)", "Cs₂Se₃ ends, before relaxing and in one cell of its face, in CsSe, Se at 1.4 Å, CsSe at 2.2 Å"], "other_endings": [], "bonding": "shortest distance across 1.84 Å (Se–N, the film's atom first); contacts within 1.17 times their covalent radii and 0.7 Å of both atoms' shortest: Se–N 0.9 per nm² at 1.84 Å, Se–Ge 0.9 per nm² at 2.46 Å, Cs–N 3.5 per nm² at 2.89–3.40 Å, Se–Ca 5.2 per nm² at 2.92–3.13 Å, Cs–Ge 1.7 per nm² at 3.51–3.58 Å", "structure": {"cell_A": [[0.0, 7.067, 0.0], [-16.306, 0.0, 0.0], [0.0, 0.0, 60.48]], "symbols": "N N Ca Ca Ge Ge N N N N Ca Ca Ge Ge N N N N Ca Ca Ge Ge N N N N Ca Ca Ge Ge N N N N Ca Ca Ge Ge N N N N Ca Ca Ge Ge N N N N Ca Ca Ge Ge N N N N Ca Ca Ge Ge N N N N Ca Ca Ge Ge N N N N Ca Ca Ge Ge N N N N Ca Ca Ge Ge N N N N Ca Ca Ge Ge N N N N Ca Ca Ge Ge N N N N Ca Ca Ge Ge N N N N Ca Ca Ge Ge N N N N Ca Ca Ge Ge N N N N Ca Ca Ge Ge N N N N Ca Ca Ge Ge N N N N Ca Ca Ge Ge N N N N Ca Ca Ge Ge N N N N Ca Ca Ge Ge N N Cs Se Se Cs Se Se Cs Se Se Cs Cs Se Se Cs Se Se Cs Se Se Cs Cs Se Se Cs Se Se Cs Se Se Cs Cs Se Se Cs Se Se Cs Se Se Cs Cs Se Se Cs Se Se Cs Se Se Cs Cs Se Se Cs Se Se Cs Se Se Cs Cs Se Se Cs Se Se Cs Se Se Cs Cs Se Se Cs Se Se Cs Se Se Cs", "substrate_atoms": 168, "positions_from_the_learned_potential_A": [[-7.6, 0.06, 7.66], [-9.2, 2.83, 7.68], [-10.88, 0.14, 8.46], [-7.93, 5.05, 8.4], [-10.45, 3.28, 8.84], [-8.08, 1.56, 8.5], [-6.62, 2.61, 9.32], [-9.88, 4.64, 9.88], [-9.03, 1.24, 10.11], [-6.8, 6.22, 10.36], [-8.17, 3.45, 11.23], [-10.91, 1.64, 11.4], [-8.18, 0.03, 11.28], [-10.9, 5.35, 11.31], [-9.56, 6.24, 12.22], [-7.25, 0.81, 12.71], [-6.37, 4.35, 12.61], [-9.51, 2.65, 13.09], [-10.87, 0.0, 14.01], [-8.15, 5.3, 14.01], [-10.87, 3.53, 14.01], [-8.15, 1.77, 14.01], [-6.79, 2.65, 14.94], [-9.94, 4.42, 15.37], [-9.08, 0.88, 15.37], [-6.79, 6.18, 15.8], [-8.15, 3.53, 16.73], [-10.87, 1.77, 16.73], [-8.15, 0.0, 16.73], [-10.87, 5.3, 16.73], [-9.51, 6.18, 17.66], [-7.22, 0.88, 18.09], [-6.36, 4.42, 18.09], [-9.51, 2.65, 18.52], [-10.87, 0.0, 19.45], [-8.15, 5.3, 19.45], [-10.87, 3.53, 19.45], [-8.15, 1.77, 19.45], [-6.79, 2.65, 20.38], [-9.91, 4.28, 20.87], [-9.08, 0.62, 20.57], [-6.68, 6.37, 21.45], [-8.01, 3.79, 22.32], [-10.62, 1.88, 22.06], [-8.25, 0.07, 22.12], [-10.77, 5.28, 22.19], [-9.39, 6.06, 23.1], [-8.2, 1.62, 23.08], [-6.14, 4.33, 23.51], [-8.96, 3.43, 25.06], [-10.63, 0.04, 25.03], [-7.75, 5.46, 25.13], [-10.73, 3.41, 24.86], [-8.01, 1.71, 24.96], [-6.16, 1.79, 25.09], [-8.63, 0.35, 25.94], [-2.16, 0.06, 7.66], [-3.76, 2.83, 7.68], [-5.45, 0.14, 8.46], [-2.5, 5.05, 8.4], [-5.02, 3.28, 8.84], [-2.64, 1.56, 8.5], [-1.18, 2.61, 9.32], [-4.44, 4.64, 9.88], [-3.59, 1.24, 10.11], [-1.36, 6.22, 10.36], [-2.73, 3.45, 11.23], [-5.47, 1.64, 11.4], [-2.74, 0.03, 11.28], [-5.47, 5.35, 11.31], [-4.12, 6.24, 12.22], [-1.81, 0.81, 12.71], [-0.93, 4.35, 12.61], [-4.08, 2.65, 13.09], [-5.44, 0.0, 14.01], [-2.72, 5.3, 14.01], [-5.44, 3.53, 14.01], [-2.72, 1.77, 14.01], [-1.36, 2.65, 14.94], [-4.51, 4.42, 15.37], [-3.65, 0.88, 15.37], [-1.36, 6.18, 15.8], [-2.72, 3.53, 16.73], [-5.44, 1.77, 16.73], [-2.72, 0.0, 16.73], [-5.44, 5.3, 16.73], [-4.08, 6.18, 17.66], [-1.79, 0.88, 18.09], [-0.93, 4.42, 18.09], [-4.08, 2.65, 18.52], [-5.44, 0.0, 19.45], [-2.72, 5.3, 19.45], [-5.44, 3.53, 19.45], [-2.72, 1.77, 19.45], [-1.36, 2.65, 20.38], [-4.5, 4.51, 20.75], [-3.63, 0.89, 20.79], [-1.28, 6.17, 21.23], [-2.67, 3.55, 22.21], [-5.62, 1.48, 22.5], [-2.62, 0.08, 22.13], [-5.3, 5.35, 22.22], [-3.92, 6.24, 23.06], [-1.64, 1.18, 23.28], [-0.82, 4.65, 23.69], [-3.62, 3.03, 24.3], [-4.99, 0.52, 26.67], [-3.0, 5.34, 24.97], [-5.33, 3.36, 24.83], [-2.49, 1.69, 24.89], [-0.89, 2.36, 25.77], [-2.8, 0.31, 25.99], [-13.04, 0.06, 7.66], [-14.63, 2.83, 7.68], [-0.01, 0.14, 8.46], [-13.37, 5.05, 8.4], [-15.89, 3.28, 8.84], [-13.51, 1.56, 8.5], [-12.05, 2.61, 9.32], [-15.31, 4.64, 9.88], [-14.46, 1.24, 10.11], [-12.23, 6.22, 10.36], [-13.6, 3.45, 11.23], [-0.04, 1.64, 11.4], [-13.61, 0.03, 11.28], [-0.03, 5.35, 11.31], [-14.99, 6.24, 12.22], [-12.68, 0.81, 12.71], [-11.8, 4.35, 12.61], [-14.95, 2.65, 13.09], [-16.31, 0.0, 14.01], [-13.59, 5.3, 14.01], [-16.31, 3.53, 14.01], [-13.59, 1.77, 14.01], [-12.23, 2.65, 14.94], [-15.38, 4.42, 15.37], [-14.52, 0.88, 15.37], [-12.23, 6.18, 15.8], [-13.59, 3.53, 16.73], [-16.31, 1.77, 16.73], [-13.59, 0.0, 16.73], [-16.31, 5.3, 16.73], [-14.95, 6.18, 17.66], [-12.66, 0.88, 18.09], [-11.8, 4.42, 18.09], [-14.95, 2.65, 18.52], [0.0, 0.0, 19.45], [-13.59, 5.3, 19.45], [0.0, 3.53, 19.45], [-13.59, 1.77, 19.45], [-12.23, 2.65, 20.38], [-15.35, 4.3, 20.9], [-14.46, 0.73, 20.7], [-12.21, 6.02, 21.27], [-13.39, 3.62, 22.17], [-16.13, 1.83, 22.03], [-13.5, 0.01, 22.11], [-16.21, 5.38, 22.19], [-14.86, 6.27, 23.11], [-12.56, 1.13, 23.22], [-11.64, 4.37, 23.61], [-14.58, 3.05, 24.2], [-0.14, 0.13, 25.01], [-13.56, 5.23, 24.93], [-16.3, 3.39, 24.68], [-13.32, 1.73, 24.78], [-11.79, 2.22, 25.66], [-14.17, 0.36, 25.76], [-6.5, 0.88, 52.77], [-7.49, 4.39, 52.82], [-8.86, 3.07, 51.41], [-12.56, 4.21, 50.76], [-11.71, 0.71, 50.55], [-7.5, 2.45, 49.57], [-8.59, 6.05, 49.53], [-13.05, 0.05, 48.69], [-11.66, 5.59, 47.48], [-10.41, 2.07, 47.32], [-6.33, 3.5, 46.34], [-7.59, 7.05, 46.19], [-8.97, 5.53, 44.96], [-12.67, 6.65, 44.2], [-11.64, 3.19, 44.03], [-7.6, 4.87, 43.12], [-8.59, 1.41, 42.94], [-13.02, 2.53, 42.2], [-11.66, 1.01, 40.96], [-10.41, 4.55, 40.8], [-6.33, 5.99, 39.82], [-7.59, 2.46, 39.67], [-8.97, 0.95, 38.44], [-12.67, 2.07, 37.68], [-11.64, 5.67, 37.51], [-7.6, 0.28, 36.6], [-8.59, 3.89, 36.42], [-13.02, 5.01, 35.68], [-11.66, 3.49, 34.44], [-10.41, 7.04, 34.28], [-6.33, 1.41, 33.3], [-7.59, 4.95, 33.15], [-9.11, 3.39, 32.1], [-12.59, 4.5, 31.04], [-11.66, 0.92, 31.19], [-7.67, 2.66, 30.37], [-8.61, 6.2, 29.66], [-13.62, 0.16, 27.51], [-11.82, 5.6, 27.3], [-10.46, 2.21, 28.29], [-14.65, 0.88, 52.77], [-15.64, 4.39, 52.82], [-0.71, 3.07, 51.41], [-4.4, 4.21, 50.76], [-3.55, 0.71, 50.55], [-15.65, 2.45, 49.57], [-0.44, 6.05, 49.53], [-4.9, 0.05, 48.69], [-3.51, 5.59, 47.48], [-2.25, 2.07, 47.32], [-14.48, 3.5, 46.34], [-15.75, 7.05, 46.19], [-0.81, 5.53, 44.96], [-4.51, 6.65, 44.2], [-3.49, 3.19, 44.03], [-15.75, 4.87, 43.12], [-0.44, 1.41, 42.94], [-4.87, 2.53, 42.2], [-3.51, 1.01, 40.96], [-2.25, 4.55, 40.8], [-14.48, 5.99, 39.82], [-15.75, 2.46, 39.67], [-0.81, 0.95, 38.44], [-4.51, 2.07, 37.68], [-3.49, 5.67, 37.51], [-15.75, 0.28, 36.6], [-0.44, 3.89, 36.42], [-4.87, 5.01, 35.68], [-3.51, 3.49, 34.44], [-2.25, 7.04, 34.28], [-14.48, 1.41, 33.3], [-15.75, 4.95, 33.15], [-0.83, 3.45, 31.92], [-4.64, 4.42, 31.01], [-3.32, 0.8, 31.03], [-15.7, 2.8, 30.15], [-0.17, 6.36, 29.86], [-5.21, 0.69, 29.6], [-5.35, 4.69, 26.85], [-2.36, 2.71, 28.3]], "relaxed_positions_A": [[-7.6, 0.06, 7.66], [-9.2, 2.83, 7.68], [-10.88, 0.14, 8.46], [-7.93, 5.05, 8.4], [-10.45, 3.28, 8.84], [-8.08, 1.56, 8.5], [-6.62, 2.61, 9.32], [-9.88, 4.64, 9.88], [-9.03, 1.24, 10.11], [-6.8, 6.22, 10.36], [-8.17, 3.45, 11.23], [-10.91, 1.64, 11.4], [-8.18, 0.03, 11.28], [-10.9, 5.35, 11.31], [-9.56, 6.24, 12.22], [-7.25, 0.81, 12.71], [-6.37, 4.35, 12.61], [-9.51, 2.65, 13.09], [-10.87, 0.0, 14.01], [-8.15, 5.3, 14.01], [-10.87, 3.53, 14.01], [-8.15, 1.77, 14.01], [-6.79, 2.65, 14.94], [-9.94, 4.42, 15.37], [-9.08, 0.88, 15.37], [-6.79, 6.18, 15.8], [-8.15, 3.53, 16.73], [-10.87, 1.77, 16.73], [-8.15, 0.0, 16.73], [-10.87, 5.3, 16.73], [-9.51, 6.18, 17.66], [-7.22, 0.88, 18.09], [-6.36, 4.42, 18.09], [-9.51, 2.65, 18.52], [-10.87, 0.0, 19.45], [-8.15, 5.3, 19.45], [-10.87, 3.53, 19.45], [-8.15, 1.77, 19.45], [-6.79, 2.65, 20.38], [-9.92, 4.27, 20.88], [-9.08, 0.62, 20.58], [-6.68, 6.36, 21.44], [-8.01, 3.79, 22.3], [-10.63, 1.87, 22.05], [-8.25, 0.07, 22.12], [-10.76, 5.28, 22.2], [-9.38, 6.06, 23.11], [-8.2, 1.62, 23.08], [-6.16, 4.34, 23.52], [-8.97, 3.44, 25.05], [-10.65, 0.03, 25.0], [-7.76, 5.45, 25.1], [-10.73, 3.42, 24.86], [-8.02, 1.73, 24.96], [-6.17, 1.8, 25.11], [-8.64, 0.35, 25.95], [-2.16, 0.06, 7.66], [-3.76, 2.83, 7.68], [-5.45, 0.14, 8.46], [-2.5, 5.05, 8.4], [-5.02, 3.28, 8.84], [-2.64, 1.56, 8.5], [-1.18, 2.61, 9.32], [-4.44, 4.64, 9.88], [-3.59, 1.24, 10.11], [-1.36, 6.22, 10.36], [-2.73, 3.45, 11.23], [-5.47, 1.64, 11.4], [-2.74, 0.03, 11.28], [-5.47, 5.35, 11.31], [-4.12, 6.24, 12.22], [-1.81, 0.81, 12.71], [-0.93, 4.35, 12.61], [-4.08, 2.65, 13.09], [-5.44, 0.0, 14.01], [-2.72, 5.3, 14.01], [-5.44, 3.53, 14.01], [-2.72, 1.77, 14.01], [-1.36, 2.65, 14.94], [-4.51, 4.42, 15.37], [-3.65, 0.88, 15.37], [-1.36, 6.18, 15.8], [-2.72, 3.53, 16.73], [-5.44, 1.77, 16.73], [-2.72, 0.0, 16.73], [-5.44, 5.3, 16.73], [-4.08, 6.18, 17.66], [-1.79, 0.88, 18.09], [-0.93, 4.42, 18.09], [-4.08, 2.65, 18.52], [-5.44, 0.0, 19.45], [-2.72, 5.3, 19.45], [-5.44, 3.53, 19.45], [-2.72, 1.77, 19.45], [-1.36, 2.65, 20.38], [-4.5, 4.5, 20.76], [-3.64, 0.89, 20.8], [-1.28, 6.17, 21.23], [-2.68, 3.56, 22.22], [-5.61, 1.48, 22.48], [-2.63, 0.08, 22.13], [-5.29, 5.35, 22.22], [-3.92, 6.23, 23.07], [-1.66, 1.17, 23.3], [-0.84, 4.62, 23.67], [-3.62, 3.05, 24.31], [-5.05, 0.52, 26.68], [-3.0, 5.36, 24.98], [-5.34, 3.36, 24.83], [-2.5, 1.7, 24.9], [-0.9, 2.36, 25.77], [-2.87, 0.34, 26.03], [-13.04, 0.06, 7.66], [-14.63, 2.83, 7.68], [-0.01, 0.14, 8.46], [-13.37, 5.05, 8.4], [-15.89, 3.28, 8.84], [-13.51, 1.56, 8.5], [-12.05, 2.61, 9.32], [-15.31, 4.64, 9.88], [-14.46, 1.24, 10.11], [-12.23, 6.22, 10.36], [-13.6, 3.45, 11.23], [-0.04, 1.64, 11.4], [-13.61, 0.03, 11.28], [-0.03, 5.35, 11.31], [-14.99, 6.24, 12.22], [-12.68, 0.81, 12.71], [-11.8, 4.35, 12.61], [-14.95, 2.65, 13.09], [-16.31, 0.0, 14.01], [-13.59, 5.3, 14.01], [-16.31, 3.53, 14.01], [-13.59, 1.77, 14.01], [-12.23, 2.65, 14.94], [-15.38, 4.42, 15.37], [-14.52, 0.88, 15.37], [-12.23, 6.18, 15.8], [-13.59, 3.53, 16.73], [-16.31, 1.77, 16.73], [-13.59, 0.0, 16.73], [-16.31, 5.3, 16.73], [-14.95, 6.18, 17.66], [-12.66, 0.88, 18.09], [-11.8, 4.42, 18.09], [-14.95, 2.65, 18.52], [0.0, 0.0, 19.45], [-13.59, 5.3, 19.45], [0.0, 3.53, 19.45], [-13.59, 1.77, 19.45], [-12.23, 2.65, 20.38], [-15.35, 4.3, 20.9], [-14.47, 0.74, 20.71], [-12.2, 6.02, 21.27], [-13.39, 3.62, 22.17], [-16.16, 1.83, 22.02], [-13.51, 0.0, 22.11], [-16.21, 5.38, 22.19], [-14.87, 6.28, 23.12], [-12.56, 1.11, 23.23], [-11.65, 4.42, 23.63], [-14.58, 3.05, 24.22], [-0.1, 0.16, 25.0], [-13.57, 5.23, 24.93], [-16.3, 3.41, 24.71], [-13.33, 1.73, 24.78], [-11.77, 2.21, 25.64], [-14.16, 0.37, 25.78], [-6.4, 0.87, 52.72], [-7.39, 4.38, 52.77], [-8.77, 3.06, 51.37], [-12.46, 4.2, 50.72], [-11.61, 0.69, 50.5], [-7.4, 2.44, 49.52], [-8.5, 6.04, 49.48], [-12.96, 0.03, 48.65], [-11.57, 5.58, 47.43], [-10.31, 2.06, 47.27], [-6.23, 3.49, 46.29], [-7.5, 7.03, 46.14], [-8.87, 5.52, 44.91], [-12.57, 6.64, 44.15], [-11.55, 3.18, 43.98], [-7.51, 4.85, 43.07], [-8.5, 1.39, 42.9], [-12.93, 2.51, 42.15], [-11.57, 1.0, 40.91], [-10.31, 4.54, 40.75], [-6.23, 5.98, 39.77], [-7.5, 2.45, 39.62], [-8.87, 0.94, 38.39], [-12.57, 2.06, 37.63], [-11.55, 5.66, 37.46], [-7.51, 0.27, 36.55], [-8.5, 3.88, 36.38], [-12.93, 5.0, 35.63], [-11.57, 3.48, 34.39], [-10.31, 7.03, 34.23], [-6.23, 1.4, 33.25], [-7.5, 4.94, 33.1], [-8.93, 3.35, 32.06], [-12.55, 4.44, 30.99], [-11.55, 0.87, 31.17], [-7.58, 2.68, 30.23], [-8.61, 6.18, 29.5], [-13.61, 0.21, 27.53], [-11.85, 5.59, 27.33], [-10.42, 2.18, 28.2], [-14.55, 0.87, 52.72], [-15.55, 4.38, 52.77], [-0.61, 3.06, 51.37], [-4.31, 4.2, 50.72], [-3.46, 0.69, 50.5], [-15.56, 2.44, 49.52], [-0.34, 6.04, 49.48], [-4.8, 0.03, 48.65], [-3.41, 5.58, 47.43], [-2.16, 2.06, 47.27], [-14.38, 3.49, 46.29], [-15.65, 7.03, 46.14], [-0.72, 5.52, 44.91], [-4.42, 6.64, 44.15], [-3.4, 3.18, 43.98], [-15.66, 4.85, 43.07], [-0.34, 1.39, 42.9], [-4.77, 2.51, 42.15], [-3.41, 1.0, 40.91], [-2.16, 4.54, 40.75], [-14.38, 5.98, 39.77], [-15.65, 2.45, 39.62], [-0.72, 0.94, 38.39], [-4.42, 2.06, 37.63], [-3.4, 5.66, 37.46], [-15.66, 0.27, 36.55], [-0.34, 3.88, 36.38], [-4.77, 5.0, 35.63], [-3.41, 3.48, 34.39], [-2.16, 7.03, 34.23], [-14.38, 1.4, 33.25], [-15.65, 4.94, 33.1], [-0.75, 3.44, 31.89], [-4.56, 4.43, 31.01], [-3.34, 0.83, 31.02], [-15.67, 2.75, 30.08], [-0.16, 6.33, 29.79], [-5.27, 0.69, 29.69], [-5.38, 4.7, 26.9], [-2.37, 2.75, 28.24]], "largest_force_eV_per_A": 0.042}, "notes_on_the_results": {"warnings": ["The slab of CaGeN₂ carries a field, by which its levels are put 0.37 eV higher at the interface than in its middle. The values are less sure for that.", "Alone, the slab of CaGeN₂ has states deep in its gap, as a face that isn't fully reconstructed does. Its bare levels, the dipole and the work may therefore be far from a real surface's, and so may the line-up where the crystals hardly bond.", "The joined cell has next to no gap in r²SCAN, so the offsets depend on how the states there are filled.", "The joined cell has rearranged, moving an atom of Ca in CaGeN₂ by 1.9 Å and an atom of Se in Cs₂Se₃ by 2.5 Å, and another search could end elsewhere.", "The crystals have begun to react or mix, and the values include that. These atoms have lost at least half of their shortest bonds to their own crystal, and are bonded to the other: 1 Se of Cs₂Se₃ (from Se to N) and 1 Se of Cs₂Se₃ (from Se to Ge).", "Alone, the slab of CaGeN₂ has rearranged, moving an atom of Ca by 2.0 Å. Its bare levels are that slab's, and the work is measured against it."]}, "run_times": ["structure search with the learned potential PET-MAD and D3 (248 atoms): 1,193 s on 16 vCPUs (AMD EPYC).", "r²SCAN+rVV10 potentials and edges of a bulk crystal in our DFT code, 2 runs (8 to 10 atoms): 5 to 11 s each on 16 vCPUs (AMD EPYC, Intel Xeon).", "HSE06 band edges of a bulk crystal in our DFT code, 2 runs (8 to 10 atoms): 9 to 37 s each on 16 vCPUs (Intel Xeon).", "r²SCAN+rVV10 relaxation of a slab in our DFT code, 3 runs (80 to 248 atoms): 81 to 2,344 s each on 16 vCPUs (Intel Xeon).", "r²SCAN+rVV10 single point of a slab in our DFT code (248 atoms): 683 s on 60 vCPUs (Intel Xeon).", "r²SCAN+rVV10 single point of a slab in our DFT code, 2 runs (80 to 168 atoms): 113 to 191 s each on 16 vCPUs (Intel Xeon)."]}